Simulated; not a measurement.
{"material": "P6/mmm YSi₂(11-20) on Pmn2₁ Cu₃AsS₄(010)", "family": "metals on semiconductors and insulators", "design": {"substrate": "Cu3AsS4", "film": "YSi2 P6/mmm", "fit": 1}, "method": "One abrupt interface between two stoichiometric slabs in vacuum, at 0 K, with the film strained to the substrate. Indices are on the axes of each space group's standard setting. Each crystal was relaxed beforehand in r²SCAN+rVV10 in VASP. The learned potential PET-MAD ranked its faces and endings, and with D3 chose the arrangement, and but for magnetic metals and some other magnets set the film's thinning and inner displacements and each slab's far face, which DFT holds as they are. r²SCAN+rVV10 in our DFT code (PAW, 480 eV, dipole correction) relaxed up to 6 Å on each side of the interface, and the same atoms of each slab alone, for up to three pairs of endings. The values are those of the pair with the highest work of separation less the cost of its two cuts, which is the potential's less what the bare slabs gain in DFT. Band edges are those of the unstrained bulk crystals in HSE06, plus any spin–orbit shift from r²SCAN in VASP, lined up by the atoms' potentials in each slab's middle, and followed to the interface along any field there.", "check_against_measurements": {"summary": "The barriers were compared with published measurements on 249 pairs, whatever face was measured and with a pair's two barriers related by its measured gap, and were 0.45 eV off for electrons and 0.53 for holes (root mean square), with the largest misses on wide gaps. Their differences between two substrates under one metal beat predicting none, though for electrons only narrowly without the gaps of over 5 eV, but those between two metals on one substrate didn't: they were 0.44 eV off against 0.38, though 70% of those measured at 0.2 eV or more had the right sign. The works were compared with those of 62 pairs, mostly from liquid drops on ceramics or glass and then raised by 28% (the median by which the solid metals' calculated surface energies exceed their liquids' measured surface tensions), and were 0.76 J/m² too high on average, most of all on nitrides, SiC and diamond, and their differences were worse than predicting none (1.04 against 0.54 J/m²). The dipole is unchecked. Where two metals' barriers were calculated to differ by 0.65 eV or more, the measured difference was typically a third of that, so a ranking of metals is the calculation's, and may not hold in real contacts. The 25 electron barriers that were calculated at 0.6 eV or less, with 1.5 eV or more for holes, were 0.5 eV too low on average. About a fifth of the library was added after this comparison: most of its magnets, ordered alloys and semimetals, every crystal of over 24 atoms, and those with Pr, Nd or a noble gas. Eleven electron barriers with those metals, seven of them Cr's, were then 0.77 eV off, or 0.43 without Cr on BN, which was 2.2 eV too low. Three more were stopped unfinished.", "properties": {"electron barrier": {"bar": "missed, with an error in a change of substrate of 0.63 eV, against a bar of 0.40 and 1.31 for predicting no change", "least_change_taken_as_resolved": "0.65 eV"}, "hole barrier": {"bar": "missed, with an error in a change of substrate of 0.80 eV, against a bar of 0.40 and 1.71 for predicting no change", "least_change_taken_as_resolved": "0.8 eV"}}, "failed": {"a barrier's change between two metals on one substrate": "an error of 0.44 eV, against a bar of 0.40 and 0.38 for predicting no change", "work of separation": "an error in a change of 1.04 J/m², against a bar of 0.45 and 0.54 for predicting no change"}}, "known_limit": "Against measurements of liquid metals on crystals with a gap, this method's works of separation did worse than predicting no change. They are those of ideal, clean faces, and can be many times the measured ones, above all on diamond, SiC and nitrides.", "warnings": ["Nothing tests how far the two crystals would react in time, or whether this interface could be grown. Other faces, endings or oxygen contents can give very different values."], "caution": "Some of these results are doubtful; see the notes after them.", "substrate": {"formula": "Cu3AsS4", "space_group": "Pmn2_1", "lattice_lengths_A": [7.335, 6.383, 6.107], "face": "(010)", "cells_in_the_ending": 1, "outer_planes_before_relaxing": "Cu₂S₂, CuAsS₂ at 1.1 Å", "on_the_relaxed_bare_face": "each element's outermost atom lies at a depth of 0.0 Å for S, 0.7 Å for Cu and 1.1 Å for As", "hse06_gap_eV": 0.97, "r2scan_rvv10_gap_without_spin_orbit_coupling_eV": 0.2, "spin_orbit_coupling_included": true, "bare_ionisation_energy_eV": 5.6, "bare_electron_affinity_eV": 4.63}, "film": {"formula": "YSi2", "space_group": "P6/mmm", "lattice_lengths_A": [4.067, 4.067, 3.975], "face": "(11-20)", "cells_in_the_ending": 1, "outer_planes_before_relaxing": "YSi₂, YSi₂ at 2.0 Å", "on_the_relaxed_bare_face": "each element's outermost atom lies at a depth of 0.0 Å for Si and 0.2 Å for Y", "note": "The lattice lengths are the unstrained crystal's, and the bare levels the strained film's.", "bare_work_function_eV": 3.89}, "fit": "3 cells of YSi₂(11-20) on 2 of Cu₃AsS₄(010), with [1-100] along [100], in 89.6 Å² and 182 atoms; the film is strained by +4.1% and +2.4% in the plane and −4.1% along its normal", "values": {"electron_barrier_eV": 0.5, "hole_barrier_eV": 0.47, "work_of_separation_J_per_m2": 1.52, "shortest_distance_across_A": 2.11, "interface_dipole_eV": -1.24}, "standard_errors": {"electron_barrier_eV": 0.2, "hole_barrier_eV": 0.2, "interface_dipole_eV": 0.2}, "definitions": {"electron_barrier_eV": "The substrate's conduction edge less the Fermi level.", "hole_barrier_eV": "The Fermi level less the substrate's valence edge.", "work_of_separation_J_per_m2": "The energy to part the interface into two relaxed slabs, with the film still strained.", "shortest_distance_across_A": "The shortest distance between an atom of the substrate and one of the film.", "interface_dipole_eV": "How far joining raises the film's levels against the substrate's, from where a common vacuum level puts them.", "standard_errors": "Rough allowances for tied endings, a field in a slab, charge in r²SCAN's bands or a semimetal's gap on the k-mesh. They aren't statistical, and leave out the method's own error."}, "search": ["the learned potential PET-MAD, with D3's dispersion, relaxed 32 placings, and has a work of separation of 1.72 J/m² for this one", "Cu₃AsS₄ ends, before relaxing and in one cell of its face, in Cu₂S₂, CuAsS₂ at 1.1 Å", "YSi₂ ends, before relaxing and in one cell of its face, in YSi₂, YSi₂ at 2.0 Å"], "other_endings": [], "bonding": "shortest distance across 2.11 Å (Si–S, the film's atom first); contacts within 1.17 times their covalent radii and 0.7 Å of both atoms' shortest: Si–S 3.3 per nm² at 2.11–2.17 Å, Si–Cu 4.5 per nm² at 2.31–2.39 Å, Y–S 7.8 per nm² at 2.64–2.82 Å, Y–Cu 2.2 per nm² at 2.92–2.99 Å", "structure": {"cell_A": [[0.0, 7.335, 0.0], [-12.215, 0.0, 0.0], [0.0, 0.0, 50.4]], "symbols": "S S Cu Cu S As Cu S S Cu As S Cu Cu S S S S Cu Cu S As Cu S S Cu As S Cu Cu S S S S Cu Cu S As Cu S S Cu As S Cu Cu S S S S Cu Cu S As Cu S S Cu As S Cu Cu S S S S Cu Cu S As Cu S S Cu As S Cu Cu S S S S Cu Cu S As Cu S S Cu As S Cu Cu S S S S Cu Cu S As Cu S S Cu As S Cu Cu S S S S Cu Cu S As Cu S S Cu As S Cu Cu S S Y Si Si Y Si Si Y Si Si Y Si Si Y Si Si Y Si Si Y Si Si Y Si Si Y Si Si Y Si Si Y Si Si Y Si Si Y Si Si Y Si Si Y Si Si Y Si Si Y Si Si Y Si Si", "substrate_atoms": 128, "positions_from_the_learned_potential_A": [[-5.44, 1.86, 7.24], [-5.44, 5.47, 7.24], [-3.38, 1.77, 7.96], [-3.38, 5.55, 7.96], [-2.28, 3.66, 8.22], [-6.14, 3.66, 8.32], [-12.14, 7.33, 8.45], [-2.23, 7.33, 8.56], [-5.35, 3.67, 10.44], [-3.08, 3.67, 10.39], [-3.07, 7.33, 10.64], [-5.31, 7.33, 10.62], [-0.04, 1.87, 11.56], [-0.05, 5.47, 11.57], [-2.3, 1.86, 11.63], [-2.3, 5.47, 11.63], [-5.35, 1.84, 13.69], [-5.35, 5.5, 13.69], [-3.1, 1.82, 13.75], [-3.1, 5.51, 13.75], [-2.24, 3.67, 14.74], [-6.11, 3.67, 14.76], [-0.01, 0.0, 14.84], [-2.27, 0.0, 14.84], [-5.33, 3.67, 16.85], [-3.06, 3.67, 16.86], [-3.05, 0.0, 16.93], [-5.29, 0.0, 16.96], [-0.04, 1.85, 17.94], [-0.04, 5.49, 17.94], [-2.3, 1.83, 18.0], [-2.3, 5.51, 18.0], [-5.35, 1.84, 20.08], [-5.35, 5.5, 20.08], [-3.1, 1.82, 20.13], [-3.1, 5.51, 20.13], [-2.24, 3.67, 21.12], [-6.11, 3.67, 21.15], [-0.01, 0.0, 21.22], [-2.27, 0.0, 21.23], [-5.33, 3.67, 23.24], [-3.06, 3.67, 23.24], [-3.05, 0.0, 23.32], [-5.29, 0.0, 23.34], [-0.04, 1.85, 24.33], [-0.04, 5.49, 24.33], [-2.3, 1.83, 24.39], [-2.3, 5.51, 24.39], [-5.36, 1.91, 26.46], [-5.36, 5.43, 26.47], [-3.09, 1.96, 26.55], [-3.09, 5.41, 26.5], [-2.15, 3.71, 27.69], [-6.08, 3.66, 27.72], [-0.02, 7.3, 27.59], [-2.29, 0.03, 27.48], [-4.53, 3.72, 30.58], [-2.6, 4.55, 29.73], [-2.89, 6.99, 29.55], [-5.13, 7.28, 29.62], [-11.54, 1.36, 31.25], [-11.09, 5.47, 31.14], [-1.69, 1.91, 31.78], [-1.18, 5.17, 31.45], [-11.55, 1.86, 7.24], [-11.54, 5.47, 7.24], [-9.49, 1.77, 7.96], [-9.49, 5.55, 7.96], [-8.39, 3.66, 8.22], [-0.03, 3.66, 8.32], [-6.03, 7.33, 8.45], [-8.33, 7.33, 8.56], [-11.46, 3.67, 10.44], [-9.18, 3.67, 10.39], [-9.17, 7.33, 10.64], [-11.42, 7.33, 10.62], [-6.15, 1.87, 11.56], [-6.15, 5.47, 11.57], [-8.41, 1.86, 11.63], [-8.41, 5.47, 11.63], [-11.46, 1.84, 13.69], [-11.46, 5.5, 13.69], [-9.2, 1.82, 13.75], [-9.2, 5.51, 13.75], [-8.34, 3.67, 14.74], [-12.21, 3.67, 14.76], [-6.11, 0.0, 14.84], [-8.38, 0.0, 14.84], [-11.44, 3.67, 16.85], [-9.17, 3.67, 16.86], [-9.16, 0.0, 16.93], [-11.4, 0.0, 16.96], [-6.15, 1.85, 17.94], [-6.15, 5.49, 17.94], [-8.41, 1.83, 18.0], [-8.41, 5.51, 18.0], [-11.46, 1.84, 20.08], [-11.46, 5.5, 20.08], [-9.2, 1.82, 20.13], [-9.2, 5.51, 20.13], [-8.34, 3.67, 21.12], [-12.21, 3.67, 21.15], [-6.11, 0.0, 21.22], [-8.38, 0.0, 21.23], [-11.44, 3.67, 23.24], [-9.17, 3.67, 23.24], [-9.16, 0.0, 23.32], [-11.4, 0.0, 23.34], [-6.15, 1.85, 24.33], [-6.15, 5.49, 24.33], [-8.41, 1.83, 24.39], [-8.41, 5.51, 24.39], [-11.55, 1.86, 26.49], [-11.52, 5.44, 26.46], [-9.31, 1.73, 26.46], [-9.27, 5.46, 26.49], [-8.36, 3.58, 27.3], [-12.04, 3.68, 27.79], [-6.1, 0.02, 27.48], [-8.37, 7.29, 27.46], [-10.35, 3.28, 31.03], [-9.12, 3.88, 29.31], [-8.82, 0.3, 29.6], [-11.1, 7.17, 29.67], [-4.94, 1.6, 31.08], [-5.82, 5.51, 31.01], [-7.88, 1.39, 32.61], [-7.95, 5.57, 30.29], [-3.99, 6.8, 42.88], [-6.02, 4.42, 43.16], [-6.03, 1.83, 43.15], [-3.99, 3.13, 41.18], [-6.03, 0.7, 41.1], [-6.02, 5.55, 41.11], [-3.99, 6.79, 39.14], [-6.02, 4.31, 39.14], [-6.02, 1.94, 39.14], [-3.99, 3.2, 37.19], [-6.02, 0.73, 37.12], [-6.06, 5.65, 37.2], [-3.97, 6.84, 35.36], [-6.18, 4.58, 35.1], [-5.9, 2.2, 35.23], [-3.97, 3.57, 33.13], [-5.8, 1.06, 33.13], [-5.86, 5.98, 33.26], [-8.06, 6.8, 42.88], [-10.09, 4.42, 43.16], [-10.1, 1.83, 43.15], [-8.06, 3.13, 41.18], [-10.1, 0.7, 41.1], [-10.09, 5.55, 41.11], [-8.06, 6.79, 39.14], [-10.1, 4.31, 39.14], [-10.09, 1.94, 39.14], [-8.06, 3.14, 37.14], [-10.12, 0.7, 37.15], [-9.99, 5.62, 37.21], [-8.07, 7.27, 35.0], [-9.95, 4.53, 35.11], [-10.19, 2.13, 35.24], [-8.19, 4.15, 32.53], [-10.95, 0.84, 33.43], [-10.2, 6.02, 33.29], [-12.13, 6.8, 42.88], [-1.95, 4.42, 43.16], [-1.95, 1.83, 43.15], [-12.13, 3.13, 41.18], [-1.95, 0.7, 41.1], [-1.95, 5.55, 41.11], [-12.13, 6.79, 39.14], [-1.95, 4.31, 39.14], [-1.95, 1.94, 39.14], [-12.15, 3.19, 37.2], [-1.93, 0.66, 37.2], [-2.01, 5.6, 37.22], [-12.13, 6.59, 35.53], [-1.92, 4.4, 35.17], [-2.02, 1.99, 35.28], [-12.05, 3.59, 33.16], [-1.21, 0.75, 33.48], [-2.05, 5.9, 33.29]], "relaxed_positions_A": [[-5.44, 1.86, 7.24], [-5.44, 5.47, 7.24], [-3.38, 1.77, 7.96], [-3.38, 5.55, 7.96], [-2.28, 3.66, 8.22], [-6.14, 3.66, 8.32], [-12.14, 7.33, 8.45], [-2.23, 7.33, 8.56], [-5.35, 3.67, 10.44], [-3.08, 3.67, 10.39], [-3.07, 7.33, 10.64], [-5.31, 7.33, 10.62], [-0.04, 1.87, 11.56], [-0.05, 5.47, 11.57], [-2.3, 1.86, 11.63], [-2.3, 5.47, 11.63], [-5.35, 1.84, 13.69], [-5.35, 5.5, 13.69], [-3.1, 1.82, 13.75], [-3.1, 5.51, 13.75], [-2.24, 3.67, 14.74], [-6.11, 3.67, 14.76], [-0.01, 0.0, 14.84], [-2.27, 0.0, 14.84], [-5.33, 3.67, 16.85], [-3.06, 3.67, 16.86], [-3.05, 0.0, 16.93], [-5.29, 0.0, 16.96], [-0.04, 1.85, 17.94], [-0.04, 5.49, 17.94], [-2.3, 1.83, 18.0], [-2.3, 5.51, 18.0], [-5.35, 1.84, 20.08], [-5.35, 5.5, 20.08], [-3.1, 1.82, 20.13], [-3.1, 5.51, 20.13], [-2.24, 3.67, 21.12], [-6.11, 3.67, 21.15], [-0.01, 0.0, 21.22], [-2.27, 0.0, 21.23], [-5.33, 3.67, 23.24], [-3.06, 3.67, 23.24], [-3.05, 0.0, 23.32], [-5.29, 0.0, 23.34], [-0.04, 1.85, 24.33], [-0.04, 5.49, 24.33], [-2.3, 1.83, 24.39], [-2.3, 5.51, 24.39], [-5.36, 1.92, 26.46], [-5.36, 5.45, 26.46], [-3.1, 1.97, 26.57], [-3.1, 5.46, 26.52], [-2.14, 3.71, 27.67], [-6.07, 3.67, 27.73], [0.0, 7.31, 27.6], [-2.27, 0.06, 27.5], [-4.47, 3.71, 30.63], [-2.57, 4.54, 29.73], [-2.93, 7.0, 29.54], [-5.18, 7.24, 29.63], [-11.57, 1.34, 31.21], [-11.07, 5.47, 31.14], [-1.68, 1.91, 31.77], [-1.18, 5.22, 31.49], [-11.55, 1.86, 7.24], [-11.54, 5.47, 7.24], [-9.49, 1.77, 7.96], [-9.49, 5.55, 7.96], [-8.39, 3.66, 8.22], [-0.03, 3.66, 8.32], [-6.03, 7.33, 8.45], [-8.33, 7.33, 8.56], [-11.46, 3.67, 10.44], [-9.18, 3.67, 10.39], [-9.17, 7.33, 10.64], [-11.42, 7.33, 10.62], [-6.15, 1.87, 11.56], [-6.15, 5.47, 11.57], [-8.41, 1.86, 11.63], [-8.41, 5.47, 11.63], [-11.46, 1.84, 13.69], [-11.46, 5.5, 13.69], [-9.2, 1.82, 13.75], [-9.2, 5.51, 13.75], [-8.34, 3.67, 14.74], [-12.21, 3.67, 14.76], [-6.11, 0.0, 14.84], [-8.38, 0.0, 14.84], [-11.44, 3.67, 16.85], [-9.17, 3.67, 16.86], [-9.16, 0.0, 16.93], [-11.4, 0.0, 16.96], [-6.15, 1.85, 17.94], [-6.15, 5.49, 17.94], [-8.41, 1.83, 18.0], [-8.41, 5.51, 18.0], [-11.46, 1.84, 20.08], [-11.46, 5.5, 20.08], [-9.2, 1.82, 20.13], [-9.2, 5.51, 20.13], [-8.34, 3.67, 21.12], [-12.21, 3.67, 21.15], [-6.11, 0.0, 21.22], [-8.38, 0.0, 21.23], [-11.44, 3.67, 23.24], [-9.17, 3.67, 23.24], [-9.16, 0.0, 23.32], [-11.4, 0.0, 23.34], [-6.15, 1.85, 24.33], [-6.15, 5.49, 24.33], [-8.41, 1.83, 24.39], [-8.41, 5.51, 24.39], [-11.53, 1.86, 26.48], [-11.51, 5.45, 26.46], [-9.29, 1.73, 26.47], [-9.27, 5.43, 26.48], [-8.36, 3.58, 27.32], [-12.04, 3.67, 27.78], [-6.07, 0.02, 27.53], [-8.35, 7.26, 27.43], [-10.36, 3.26, 31.03], [-9.15, 3.88, 29.32], [-8.8, 0.27, 29.56], [-11.09, 7.15, 29.65], [-4.92, 1.6, 31.04], [-5.82, 5.46, 31.02], [-7.84, 1.37, 32.53], [-7.96, 5.54, 30.31], [-4.0, 6.82, 42.91], [-6.03, 4.43, 43.19], [-6.04, 1.85, 43.18], [-4.0, 3.14, 41.21], [-6.04, 0.72, 41.13], [-6.03, 5.57, 41.14], [-4.0, 6.81, 39.17], [-6.04, 4.32, 39.17], [-6.03, 1.95, 39.16], [-4.0, 3.18, 37.25], [-6.02, 0.73, 37.15], [-6.08, 5.64, 37.2], [-3.99, 6.85, 35.39], [-6.19, 4.57, 35.1], [-5.95, 2.2, 35.24], [-3.99, 3.51, 33.21], [-5.78, 1.07, 33.12], [-5.88, 5.96, 33.28], [-8.08, 6.82, 42.91], [-10.11, 4.43, 43.19], [-10.11, 1.85, 43.18], [-8.07, 3.14, 41.21], [-10.11, 0.72, 41.13], [-10.11, 5.57, 41.14], [-8.07, 6.81, 39.17], [-10.11, 4.32, 39.17], [-10.1, 1.95, 39.16], [-8.06, 3.17, 37.16], [-10.11, 0.69, 37.18], [-10.02, 5.6, 37.22], [-8.07, 7.3, 34.97], [-9.94, 4.55, 35.12], [-10.16, 2.15, 35.24], [-8.18, 4.12, 32.58], [-10.95, 0.86, 33.43], [-10.21, 6.02, 33.3], [-12.15, 6.82, 42.91], [-1.96, 4.43, 43.19], [-1.97, 1.85, 43.18], [-12.14, 3.14, 41.21], [-1.97, 0.72, 41.13], [-1.96, 5.57, 41.14], [-12.15, 6.81, 39.17], [-1.96, 4.32, 39.17], [-1.96, 1.95, 39.16], [-12.15, 3.12, 37.27], [-1.95, 0.65, 37.23], [-2.03, 5.59, 37.23], [-12.16, 6.64, 35.56], [-1.9, 4.42, 35.17], [-2.06, 2.0, 35.3], [-12.06, 3.58, 33.14], [-1.24, 0.77, 33.49], [-2.12, 5.94, 33.3]], "largest_force_eV_per_A": 0.018}, "notes_on_the_results": {"warnings": ["The Fermi level has reached r²SCAN's own valence band, whose carriers hold it back, so the barriers are less sure. The edges are read just behind the relaxed atoms.", "The joined cell has rearranged, moving an atom of S in Cu₃AsS₄ by 1.9 Å and an atom of Y in YSi₂ by 1.2 Å, and another search could end elsewhere.", "The crystals have begun to react or mix, and the values include that. These atoms have lost at least half of their shortest bonds to their own crystal, and are bonded to the other: 2 S of Cu₃AsS₄ (from Cu to Si)."]}, "run_times": ["structure search with the learned potential PET-MAD and D3 (182 atoms): 328 s on 16 vCPUs (Intel Xeon).", "r²SCAN+rVV10 potentials and edges of a bulk crystal in our DFT code (16 atoms): 9 s on 16 vCPUs (AMD EPYC).", "HSE06 band edges of a bulk crystal in our DFT code (16 atoms): 26 s on 16 vCPUs (Intel Xeon).", "r²SCAN+rVV10 relaxation of a slab in our DFT code, 3 runs (54 to 182 atoms): 51 to 665 s each on 16 vCPUs (AMD EPYC, Intel Xeon).", "r²SCAN+rVV10 single point of a slab in our DFT code (182 atoms): 197 s on 60 vCPUs (AMD EPYC).", "r²SCAN+rVV10 single point of a slab in our DFT code, 2 runs (54 to 128 atoms): 36 to 331 s each on 16 vCPUs (Intel Xeon)."]}